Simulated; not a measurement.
{"formula": "Ba3Rh2ZrO9", "space_group": "P6_3/mmc", "property": "magnetic ground state among collinear orders", "method": {"name": "r²SCAN", "program": "dft", "known_error": "On oxides and halides that come out as metals without a U in our tests, it told rightly whether a magnet has a net moment or is an antiferromagnet in 25 of 44, and gave moments to 32 of 38 that have no magnetic order. Its competing phases and elements may have used one too. Put on one zero, their energies agreed within 0.13 meV per atom in nine of ten, but about one magnetic run in fifty ended in another state."}, "notes": ["The moments are spins alone, and a site's is that within a sphere whose radius is about 0.4 of its atom's shortest bond. That holds only a third to three quarters of a 4d or 5d ion's spin.", "A label such as O1 counts that element's sites, in the structure's order.", "Without a U, r²SCAN can turn an insulating oxide or halide with moments into a metal.", "r²SCAN can give a metal moments that are too large, or that the real one lacks, and can choose the wrong order."], "caution": "Some of these results are doubtful; see the notes after them.", "values": {"magnetic_order": "ferromagnetic", "kind_of_order_is_decided_in_this_method": true, "net_moment_μB_per_formula_unit": 2.0, "magnetisation_T": 0.11, "site_moments_μB": {"Rh": 0.55, "O1": 0.09, "O2": 0.06}, "spin_polarisation_at_fermi_level_percent": -100, "whole_band_gap_of_the_insulating_spin_eV": 2.31, "list_of_orders": [{"order": "parallel spins", "energy_meV_per_magnetic_atom": 0}, {"order": "spins opposed in none of the Rh–Rh pairs at 2.57 Å and all at 5.70 Å", "energy_meV_per_magnetic_atom": 6.9}, {"order": "spins opposed in none of the Rh–Rh pairs at 2.57 Å and 1/3 at 5.70 Å", "energy_meV_per_magnetic_atom": 13.5}, {"order": "spins opposed in none of the Rh–Rh pairs at 2.57 Å and 2/3 at 5.70 Å", "energy_meV_per_magnetic_atom": 21}, {"order": "spins opposed in all of the Rh–Rh pairs at 2.57 Å and none at 5.70 Å (0.2 μB on Rh)", "energy_meV_per_magnetic_atom": 110}]}, "structure": {"cell": {"a": 5.799, "c": 14.375}, "sites": [["Ba", "2b", 0, 0, 0.25], ["Ba", "4f", "1/3", "2/3", 0.0928], ["Rh", "4f", "1/3", "2/3", 0.6606], ["Zr", "2a", 0, 0, 0], ["O", "6h", 0.5131, 0.0262, 0.25], ["O", "12k", 0.1696, 0.3392, 0.5826]], "relaxed_in": "r²SCAN", "starting_structure": "a guess, made by putting other elements into another crystal's structure, and relaxing or resizing it with learned potentials"}, "ground_state": {"method": "r²SCAN", "program": "dft", "energy_above_hull_meV_per_atom": 0}, "notes_on_the_results": {"notes": ["By their coarse meshes of k-points, the list's energies can be several meV off.", "The polarisation is averaged over about 0.1 eV, and is negative since it favours the minority spin.", "This is the lowest state found from 14 collinear starts. The list's distances and energies, per Rh, are from rougher runs with fewer k-points, on the structure relaxed from parallel spins. With the two compared states relaxed and with the full k-points, the best other state lies 6.8 meV per Rh higher. The list leaves out the state without moments, which lies at +112.", "The Rh ions lie on a symmetry axis and, by a rough count from the net moment, may have their d level partly filled, and no run started from a Jahn–Teller distortion that alternates from ion to ion. So r²SCAN could have missed a gap that needs such a distortion, or an order of the orbitals or charges.", "The ground state's Fermi level lies about 0.5 eV below a gap of about 1.6 eV, with 4 holes between them for every 30 atoms. It is a half-metal, with its gap in the majority spin.", "The ground state leaves out spin–orbit coupling, which is strong on Rh, and can change or remove the moments, and with them the order and any gap."]}}